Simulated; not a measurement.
{"series": "Adsorption of SiH3(NiPr2) on bare oxides", "what_changes": "the oxide", "about": "These values are gathered from the members' own records, and the series may have further members that aren't given here. A pair of members is compared in the methods that have both. The methods disagree on it if two put it in opposite orders, each by more than any stated margin, and it's otherwise too close to tell if one is within that margin. Signs are counted likewise. A percentage is null where the mean size is within the margin. Agreement between methods doesn't show that they're right.", "quantities": [{"quantity": "adsorption energy, in eV", "methods_and_checks": ["Plane-wave PAW DFT, with one adsorbate in a periodic slab's cell. A learned potential proposed the poses, r²SCAN+rVV10 relaxed the best, and the other functionals took its lowest structure, which they relaxed again on metals and left as it was elsewhere, so another form may be lower in them. Each value is for the lowest structure found in which the adsorbate stays whole, counted from the clean slab and the free adsorbate, and is negative for binding. A member that reacted in every start, or in effect in its lowest structure, is missing. Reactions weren't searched for and no barrier was calculated, so a member with no remark on a lower product may be only metastable too. Members can also differ in their cell, as each one's coverage shows, and unlike surfaces in their slab's thickness and in how fully they're ended."], "members": [{"member": "bare MgO(100)", "note": "0.7 per nm²; Si bonded to the surface's O at 1.73 Å; its class is unchecked against measurements", "r²SCAN+rVV10": -1.09, "rev-vdW-DF2": -0.74, "RPBE-D3": -1.16, "HSE06-D3": -1.5, "ωB97M-V": -1.07}, {"member": "bare α-Al₂O₃(0001)", "note": "0.7 per nm²; N bonded to the surface's Al at 2.04 Å; the search also met a lower product of a reaction, at -2.23 eV in r²SCAN+rVV10; its class is unchecked against measurements", "r²SCAN+rVV10": -1.92, "rev-vdW-DF2": -1.72, "RPBE-D3": -1.85, "HSE06-D3": -2.12, "ωB97M-V": -2.05}, {"member": "bare α-quartz SiO₂(0001), closed by siloxane bridges", "note": "0.7 per nm²; no bond to the surface; its class is unchecked against measurements", "r²SCAN+rVV10": -0.45, "rev-vdW-DF2": -0.4, "RPBE-D3": -0.48, "HSE06-D3": -0.54, "ωB97M-V": -0.51}, {"member": "bare anatase TiO₂(101)", "note": "0.9 per nm²; H bonded to the surface's Ti at 2.12 Å; its class is unchecked against measurements", "r²SCAN+rVV10": -0.89, "rev-vdW-DF2": -0.75, "RPBE-D3": -0.88, "HSE06-D3": -1.06, "ωB97M-V": -0.91}, {"member": "bare Cu₂O(111)", "note": "0.8 per nm²; H bonded to the surface's Cu at 1.54 Å; counted from another form of the clean slab, 0.11 eV below its first in r²SCAN+rVV10; the search also met a lower product of a reaction, at -2.63 eV in r²SCAN+rVV10; its class is unchecked against measurements", "r²SCAN+rVV10": -1.4, "rev-vdW-DF2": -1.14, "RPBE-D3": -1.54, "HSE06-D3": -1.58, "ωB97M-V": -1.36}, {"member": "bare wurtzite ZnO(10-10)", "note": "0.7 per nm²; N bonded to the surface's Zn at 2.20 Å; the search also met a lower product of a reaction, at -2.58 eV in r²SCAN+rVV10; its class is unchecked against measurements", "r²SCAN+rVV10": -1.49, "rev-vdW-DF2": -1.18, "RPBE-D3": -1.47, "HSE06-D3": -1.45, "ωB97M-V": -1.48}, {"member": "bare β-Ga₂O₃(010)", "note": "0.7 per nm²; Si bonded to the surface's O at 1.68 Å, with 1 Si–N bond much stretched; counted from a metastable form of the clean slab; the search also met a lower product of a reaction, at -3.62 eV in r²SCAN+rVV10; its class is unchecked against measurements; its own record has a doubt", "r²SCAN+rVV10": -1.91, "rev-vdW-DF2": -1.51, "RPBE-D3": -1.33, "HSE06-D3": -1.89, "ωB97M-V": -1.84}, {"member": "bare bixbyite Y₂O₃(111)", "note": "0.5 per nm²; Si bonded to the surface's O at 1.70 Å; its class is unchecked against measurements", "r²SCAN+rVV10": -1.79, "rev-vdW-DF2": -1.4, "RPBE-D3": -1.38, "HSE06-D3": -2.09, "ωB97M-V": -1.86}, {"member": "bare monoclinic ZrO₂(-111)", "note": "0.8 per nm²; Si bonded to the surface's O at 1.71 Å; its class is unchecked against measurements", "r²SCAN+rVV10": -1.26, "rev-vdW-DF2": -0.87, "RPBE-D3": -0.86, "HSE06-D3": -1.58, "ωB97M-V": -1.35}, {"member": "bare bixbyite In₂O₃(111)", "note": "0.6 per nm²; Si bonded to the surface's O at 1.72 Å; the search also met a lower product of a reaction, at -3.13 eV in r²SCAN+rVV10; that product may have a partly filled band, so its energy may depend more than usual on the coverage; its class is unchecked against measurements; its own record has a doubt", "r²SCAN+rVV10": -1.28, "rev-vdW-DF2": -0.84, "RPBE-D3": -0.69, "HSE06-D3": -1.38, "ωB97M-V": -1.23}, {"member": "bare rutile SnO₂(110)", "note": "0.8 per nm²; H bonded to the surface's Sn at 1.94 Å; the search also met a lower product of a reaction, at -3.82 eV in r²SCAN+rVV10; that product may have a partly filled band, so its energy may depend more than usual on the coverage; its class is unchecked against measurements; its own record has a doubt", "r²SCAN+rVV10": -1.51, "rev-vdW-DF2": -1.25, "RPBE-D3": -1.13, "HSE06-D3": -1.57, "ωB97M-V": -1.53}, {"member": "bare hexagonal La₂O₃(0001)", "note": "0.8 per nm²; Si bonded to the surface's O at 1.71 Å; its class is unchecked against measurements", "r²SCAN+rVV10": -1.16, "rev-vdW-DF2": -0.8, "RPBE-D3": -0.73, "HSE06-D3": -1.59, "ωB97M-V": -1.17}, {"member": "bare monoclinic HfO₂(-111)", "note": "0.8 per nm²; Si bonded to the surface's O at 1.78 Å; the search also met a lower product of a reaction, at -1.86 eV in r²SCAN+rVV10; its class is unchecked against measurements", "r²SCAN+rVV10": -1.37, "rev-vdW-DF2": -0.97, "RPBE-D3": -0.89, "HSE06-D3": -1.55, "ωB97M-V": -1.48}], "agreement": {"margin": 0.05, "all methods": {"on_each_member's_sign": {"agree": 13, "disagree": 0}, "on_each_pair's_order": {"agree": 43, "disagree": 19, "too_close_to_tell": 16}}, "rev-vdW-DF2 against r²SCAN+rVV10": {"on_each_member's_sign": {"agree": 13, "disagree": 0}, "on_each_pair's_order": {"agree": 70, "disagree": 0, "too_close_to_tell": 8}, "mean_difference": 0.304, "mean_absolute_difference_as_percent_of_the_mean_size": 22.5, "mean_absolute_difference_in_changes_between_members_as_percent_of_their_mean_size": 28.0}, "RPBE-D3 against r²SCAN+rVV10": {"on_each_member's_sign": {"agree": 13, "disagree": 0}, "on_each_pair's_order": {"agree": 56, "disagree": 12, "too_close_to_tell": 10}, "mean_difference": 0.241, "mean_absolute_difference_as_percent_of_the_mean_size": 20.6, "mean_absolute_difference_in_changes_between_members_as_percent_of_their_mean_size": 65.6}, "HSE06-D3 against r²SCAN+rVV10": {"on_each_member's_sign": {"agree": 13, "disagree": 0}, "on_each_pair's_order": {"agree": 55, "disagree": 7, "too_close_to_tell": 16}, "mean_difference": -0.183, "mean_absolute_difference_as_percent_of_the_mean_size": 14.3, "mean_absolute_difference_in_changes_between_members_as_percent_of_their_mean_size": 37.3}, "ωB97M-V against r²SCAN+rVV10": {"on_each_member's_sign": {"agree": 13, "disagree": 0}, "on_each_pair's_order": {"agree": 70, "disagree": 0, "too_close_to_tell": 8}, "mean_difference": -0.0246, "mean_absolute_difference_as_percent_of_the_mean_size": 4.0, "mean_absolute_difference_in_changes_between_members_as_percent_of_their_mean_size": 16.0}}}]}